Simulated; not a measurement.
{"series": "Core-level shifts of the host's atoms around a guest on a site of Si next to an interstitial H in silicon", "what_changes": "the guest and the charge, and with them at times the shape or the kind of site", "about": "These values are gathered from the members' own records, and the series may have further members that aren't given here. A pair of members is compared in the methods that have both. The methods disagree on it if two put it in opposite orders, each by more than any stated margin, and it's otherwise too close to tell if one is within that margin. Signs are counted likewise. A percentage is null where the mean size is within the margin. Agreement between methods doesn't show that they're right.", "quantities": [{"quantity": "the Si 2p shift of the defect's own Si, or else of the one whose bonds it changes most, or if our count of bonds finds none, of the one within 5.5 Å that has the largest initial-state shift, against its own site in the perfect crystal (or, if it's on none, the mean of the sites), in eV", "methods_and_checks": ["Each is a ΔSCF shift in VASP, with a whole core hole, on r²SCAN's structure in a cell of 216 sites, and is positive for a higher binding energy. A small v is a vacancy. This method missed its lab check: r²SCAN's shifts of hosts' atoms were a mean 56% off those measured for the same bonds at surfaces, at interfaces and in films, mostly too large at charged defects and too small at neutral ones, and its shifts of guests were 89% off. That of Si–H in silicon had the wrong sign, and no metal's line was checked. In our tests on a few gas molecules, the frozen core of this PAW file for Si made Si 2p shifts about 10% larger than all-electron ΔSCF's in PySCF with bonds to F or Cl, and about 20% with bonds to O. With one k-point, atoms that should be alike beside a deep defect in silicon can differ in their places and shifts, and the most shifted of them is the one given. "], "members": [{"member": "Al_Si–H_i(0)", "note": "The Si is on or near a site of its own, 2.4 Å from the nearest part of the defect, and has 3 Si at 2.34 to 2.35 Å and 1 Al at 2.38 Å. Another Si shifts the other way, by +0.50 eV in r²SCAN.", "r²SCAN": -0.46, "HSE06": -0.46, "PBEsol": -0.42}, {"member": "Au_Si–H_i(-2)", "note": "The Si is on or near a site of its own, 2.4 Å from the nearest part of the defect, and has 3 Si at 2.32 to 2.34 Å and 1 Au at 2.40 Å.", "r²SCAN": -1.12, "HSE06": -1.15, "PBEsol": -1.02}, {"member": "B_Si–H_i(0)", "note": "The Si is on or near a site of its own, 1.6 Å from the nearest part of the defect, and has 1 H at 1.61 Å, 3 Si at 2.34 Å and 1 B at 2.95 Å. With the hole the lowest empty level lies only 0.12 eV in PBEsol above the highest filled one, at this k-point, and the far atoms feel only part of the charge that they do of a hole in the perfect crystal (66% in PBEsol). So some charge may have fallen towards that hole, or another final state may lie close by, and this shift is less sure.", "r²SCAN": 0.69, "HSE06": 0.8, "PBEsol": 0.59}, {"member": "Bi_Si–H_i(0)", "note": "The Si is on or near a site of its own, 1.5 Å from the nearest part of the defect, and has 1 H at 1.54 Å, 3 Si at 2.33 Å and 1 Bi at 2.90 Å.", "r²SCAN": -0.12, "HSE06": -0.12, "PBEsol": -0.13}, {"member": "C_Si–H_i(+1)", "note": "The Si is on or near a site of its own, 2.0 Å from the nearest part of the defect, and has 1 C at 1.98 Å and 3 Si at 2.36 to 2.41 Å. With the hole the lowest empty level lies only 0.20 eV in PBEsol above the highest filled one, at this k-point. So some charge may have fallen towards that hole, or another final state may lie close by, and this shift is less sure.", "r²SCAN": 0.8, "HSE06": 0.82, "PBEsol": 0.73}, {"member": "C_Si–H_i(-1)", "note": "The Si is on or near a site of its own, 2.0 Å from the nearest part of the defect, and has 1 C at 1.96 Å and 3 Si at 2.34 to 2.41 Å. Another Si shifts the other way, by -1.44 eV in r²SCAN.", "r²SCAN": 0.22, "HSE06": 0.22, "PBEsol": 0.19}, {"member": "Ga_Si–H_i(0)", "note": "The Si is on or near a site of its own, 2.4 Å from the nearest part of the defect, and has 3 Si at 2.34 to 2.35 Å and 1 Ga at 2.35 Å. Another Si shifts the other way, by +0.36 eV in r²SCAN.", "r²SCAN": -0.32, "HSE06": -0.34, "PBEsol": -0.29}, {"member": "Ge_Si–H_i(+1)", "note": "The Si is on or near a site of its own, 1.6 Å from the nearest part of the defect, and has 1 H at 1.56 Å and 3 Si at 2.33 to 2.34 Å. With the hole the lowest empty level lies only 0.15 eV in r²SCAN and 0.08 eV in PBEsol above the highest filled one, at this k-point, and the far atoms feel only part of the charge that they do of a hole in the perfect crystal (67% in PBEsol). So some charge may have fallen towards that hole, or another final state may lie close by, and this shift is less sure.", "r²SCAN": 0.87, "HSE06": 0.95, "PBEsol": 0.74}, {"member": "Ge_Si–H_i(-1)", "note": "The Si is on or near a site of its own, 1.6 Å from the nearest part of the defect, and has 1 H at 1.64 Å, 3 Si at 2.34 Å and 1 Ge at 2.58 Å.", "r²SCAN": -0.46, "HSE06": -0.47, "PBEsol": -0.43}, {"member": "In_Si–H_i(0)", "note": "The Si is on or near a site of its own, 2.5 Å from the nearest part of the defect, and has 3 Si at 2.33 Å and 1 In at 2.51 Å. Another Si shifts the other way, by +0.27 eV in r²SCAN.", "r²SCAN": -0.46, "HSE06": -0.47, "PBEsol": -0.4}, {"member": "N_Si–H_i(0)", "note": "The Si is on or near a site of its own, 1.8 Å from the nearest part of the defect, and has 1 N at 1.83 Å and 3 Si at 2.34 to 2.44 Å.", "r²SCAN": 0.96, "HSE06": 0.97, "PBEsol": 0.86}, {"member": "Pd_Si–H_i(+1)", "note": "The Si is on or near a site of its own, 1.6 Å from the nearest part of the defect, and has 1 H at 1.63 Å, 3 Si at 2.32 to 2.36 Å and 1 Pd at 2.48 Å. With the hole the far atoms feel only part of the charge that they do of a hole in the perfect crystal (69% in r²SCAN and 68% in PBEsol). So some charge may have fallen towards that hole, or another final state may lie close by, and this shift is less sure.", "r²SCAN": 0.58, "HSE06": 0.66, "PBEsol": 0.49}, {"member": "Pd_Si–H_i(-1)", "note": "The Si is on or near a site of its own, 2.1 Å from the nearest part of the defect, and has 3 Si at 2.32 to 2.35 Å and 1 Pd at 2.37 Å. In the search for starts, another spin was too close to this closed shell to tell which is lower.", "r²SCAN": -0.77, "HSE06": -0.78, "PBEsol": -0.7}, {"member": "Pt_Si–H_i(+1)", "note": "The Si is on or near a site of its own, 1.8 Å from the nearest part of the defect, and has 1 H at 1.75 Å, 3 Si at 2.32 to 2.37 Å and 1 Pt at 2.42 Å. With the hole the far atoms feel only part of the charge that they do of a hole in the perfect crystal (72% in r²SCAN and 63% in PBEsol). So some charge may have fallen towards that hole, or another final state may lie close by, and this shift is less sure.", "r²SCAN": 0.68, "HSE06": 0.79, "PBEsol": 0.57}, {"member": "Pt_Si–H_i(-1)", "note": "The Si is on or near a site of its own, 2.4 Å from the nearest part of the defect, and has 3 Si at 2.32 to 2.34 Å and 1 Pt at 2.36 Å. In the search for starts, another spin was too close to this closed shell to tell which is lower.", "r²SCAN": -0.79, "HSE06": -0.81, "PBEsol": -0.72}, {"member": "S_Si–H_i(+1)", "note": "The Si is on or near a site of its own, 2.3 Å from the nearest part of the defect, and has 1 S at 2.33 Å and 3 Si at 2.34 to 2.37 Å.", "r²SCAN": 1.23, "HSE06": 1.3, "PBEsol": 1.11}, {"member": "Sb_Si–H_i(0)", "note": "The Si is on or near a site of its own, 2.6 Å from the nearest part of the defect, and has 3 Si at 2.34 to 2.35 Å and 1 Sb at 2.56 Å. Another Si shifts the other way, by -0.14 eV in r²SCAN.", "r²SCAN": 0.14, "HSE06": 0.15, "PBEsol": 0.13}, {"member": "Se_Si–H_i(+1)", "note": "The Si is on or near a site of its own, 2.4 Å from the nearest part of the defect, and has 3 Si at 2.34 to 2.36 Å and 1 Se at 2.44 Å.", "r²SCAN": 1.1, "HSE06": 1.16, "PBEsol": 0.98}, {"member": "Sn_Si–H_i(+1)", "note": "The Si is on or near a site of its own, 1.5 Å from the nearest part of the defect, and has 1 H at 1.53 Å and 3 Si at 2.34 Å.", "r²SCAN": 0.8, "HSE06": 0.83, "PBEsol": 0.71}, {"member": "Sn_Si–H_i(-1)", "note": "The Si is on or near a site of its own, 1.6 Å from the nearest part of the defect, and has 1 H at 1.62 Å, 3 Si at 2.34 Å and 1 Sn at 2.70 Å.", "r²SCAN": -0.51, "HSE06": -0.52, "PBEsol": -0.48}, {"member": "Te_Si–H_i(+1)", "note": "The Si is on or near a site of its own, 2.6 Å from the nearest part of the defect, and has 3 Si at 2.34 to 2.35 Å and 1 Te at 2.59 Å.", "r²SCAN": 0.89, "HSE06": 0.93, "PBEsol": 0.8}, {"member": "Zn_Si–H_i(-1)", "note": "The Si is on or near a site of its own, 2.3 Å from the nearest part of the defect, and has 1 Zn at 2.31 Å and 3 Si at 2.33 to 2.34 Å.", "r²SCAN": -0.97, "HSE06": -1.0, "PBEsol": -0.88}], "agreement": {"margin": 0.1, "all methods": {"on_each_member's_sign": {"agree": 22, "disagree": 0}, "on_each_pair's_order": {"agree": 208, "disagree": 0, "too_close_to_tell": 23}}, "HSE06 against r²SCAN": {"on_each_member's_sign": {"agree": 22, "disagree": 0}, "on_each_pair's_order": {"agree": 209, "disagree": 0, "too_close_to_tell": 22}, "mean_difference": 0.0218, "mean_absolute_difference_as_percent_of_the_mean_size": 5.1, "mean_absolute_difference_in_changes_between_members_as_percent_of_their_mean_size": 5.7}, "PBEsol against r²SCAN": {"on_each_member's_sign": {"agree": 22, "disagree": 0}, "on_each_pair's_order": {"agree": 212, "disagree": 0, "too_close_to_tell": 19}, "mean_difference": -0.025, "mean_absolute_difference_as_percent_of_the_mean_size": 10.6, "mean_absolute_difference_in_changes_between_members_as_percent_of_their_mean_size": 10.5}}}]}